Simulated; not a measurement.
{"property": "local vibrational modes of a defect", "host": "wurtzite GaN", "formula": "GaN", "defect": "F on a site of N paired with Fe on a site of Ga", "symbol": "F_N–Fe_Ga", "charge": "+1", "space_group_of_the_host": "P6_3mc", "series": ["Local modes of F on a site of N paired with another defect, in wurtzite GaN", "Local modes of F_N–Fe_Ga in wurtzite GaN, by charge", "Local modes of F_N–Fe_Ga(+1) across hosts"], "method": "Every value is calculated by DFT, and not measured, in the plane-wave PAW program VASP 6.6.1, and is in the meta-GGA r²SCAN unless it's under another method's name. The cell has 72 sites, on the lattice of r²SCAN in our DFT code, with one mean-value k-point, a cutoff of 500 eV and the PAW files F_GW_new, Fe_pv, Ga_d_GW and N_GW_new. Its charge has a uniform background, and its forces no correction for that. Each run began with a rough one in PBEsol, from neutral atoms, whose mismatch in charge can set off a BRMIX warning there. The form and spin that it starts from were the lowest at this charge in HSE06, in a search of many sites, shapes and spins in our DFT code, on an earlier build, in which this charge is stable for some Fermi levels. That leaves out states whose carrier spreads into the host's bands. Such a search misses a lower form in about 4% of cases. r²SCAN relaxed that start, and moved the light atom (F#1) by ±0.02 Å along three axes. The other force constants began as the perfect supercell's in r²SCAN, with guessed springs for new bonds. Those that a local mode needs were then calculated, by further moves along it, until at least 95% of it lay along calculated moves. That analysis is by our own code. To compare methods, the screened hybrid HSE06 and the GGAs PBEsol and RPBE were each set to relax the defect in that cell, and to move one light atom there along its stiffest axis. All keep that one lattice. Each method's own would change its values. There is no dispersion term, spin–orbit coupling, temperature or zero-point expansion of the lattice.", "lab_check": "For modes of heavier atoms, r²SCAN passed a check against 45 measured lines in semiconductors, with none in an oxide. It found no mode for one. Its harmonic values of the rest were 2.0% off on average and 9% at worst, and its changes between defects in one host were 8% off, with the right sign in 269 of the 270 that were over 3%. HSE06 was about 2% off, and PBEsol and RPBE 3 to 4% too low. Over both H and heavier atoms, 45 isotope shifts were 4.6% off. Most of the measured lines were read in abstracts, reviews and tables, and no mode in a gap of the host's bands was among them.", "known_error": "In 95 defects in oxides, nitrides and other crystals with wide gaps, a cell of about twice this size changed local modes by 0.5% on average and 2.6% at most, but for one that relaxed otherwise. A 2×2×2 k-mesh changed those of about 120 defects by 0.2% on average and 3% at most. Harder PAW files at 950 eV changed 115 defects' modes by 0.5% on average and 7% at most. Moving every atom changed three defects' by at most 0.2%. A mode near a band's edge can count as local in one cell and not in another, and one can be missed if it's weakly localised, above all in a gap, or if it lies mostly on a displaced neighbour. Under 1,000 cm⁻¹ HSE06's values, which come from its forces, are now and then rough. ", "definitions": "A local mode here lies outside the perfect crystal's phonon bands (over 1% above their top, or in a gap and 2.5% clear of them), and has at least 30% of its kinetic energy on the light atoms and their neighbours. The defect's other atoms may have modes of their own, which are given apart, and only where they were calculated and lie over 2% above the bands. The point group is that of the atoms within about 3 Å of the defect, to 0.05 Å. Modes that it makes degenerate are given as one, at their mean, since the cell's shape and its k-points can split them, and can lower the point group too. Wavenumbers are harmonic unless they're called anharmonic, and are for each element's commonest isotope. Whether a mode shows in infrared absorption or Raman scattering isn't calculated. A light atom's force constants and own wavenumbers are with every other atom held, along its three principal axes, and aren't lines of a spectrum. Its quartiles are those of the wavenumbers among which its kinetic energy along that axis is shared once all atoms move. Inside the host's bands these are rough, since they rest mostly on the perfect crystal's force constants, and are no sharp lines. A small v is a vacancy.", "structure_in_r²SCAN": {"shape": "One F lies 0.33 Å from a 4-fold site of N, with 3 Ga at 2.07 to 2.11 Å. One Fe lies 0.42 Å from a 4-fold site of Ga, with 3 N at 1.93 to 1.94 Å. Those two atoms are 2.69 Å apart.", "point_group": "Cs", "atoms_Å": {"F#1": "0.000 0.000 0.000", "Ga#2": "1.510 1.168 0.807", "Ga#3": "-0.261 -1.894 0.811", "Ga#4": "-0.263 0.153 -2.093", "Fe#5": "-2.205 1.272 0.877"}, "largest_force_left_eV/Å": 0.005}, "electrons_in_r²SCAN": {"net_spin_μB": 4, "moments_in_the_atoms'_spheres_μB": {"Fe#5": 3.45}, "least_gap_within_one_spin_at_the_k_point_eV": 2.01, "energies_of_other_net_spins_above_it_unrelaxed_eV": {"2 μB": 1.19, "6 μB": 2.41}}, "top_of_the_host's_phonon_bands_in_r²SCAN": "742 cm⁻¹, from the force constants of a perfect cell of 156 sites. Those lack the long-range field of the longest longitudinal optical waves, which may lie higher, or in a gap. Without that field a gap among the optical bands can also close, and a mode in it then isn't listed.", "local_modes": "In r²SCAN none was found about F#1, whose motion is shared among the host's own modes, or only weakly localised.", "light_atoms_in_r²SCAN": [{"atom": "F#1", "neighbours_Å": {"Ga#2": 2.073, "Ga#3": 2.077, "Ga#4": 2.115}, "principal_axes": [{"axis": "-0.51 -0.86 -0.03", "force_constant_eV/Å²": 6.11, "own_wavenumber_cm⁻¹": 296, "quartiles_cm⁻¹": [280, 300, 300]}, {"axis": "0.36 -0.25 0.90", "force_constant_eV/Å²": 5.27, "own_wavenumber_cm⁻¹": 275, "quartiles_cm⁻¹": [250, 270, 280]}, {"axis": "0.78 -0.45 -0.43", "force_constant_eV/Å²": 3.64, "own_wavenumber_cm⁻¹": 228, "quartiles_cm⁻¹": [220, 230, 230]}]}], "own_wavenumber_of_F#1_along_its_stiffest_axis": {"by_method_cm⁻¹": {"r²SCAN": 296, "HSE06": 282, "PBEsol": 283, "RPBE": 292}, "methods'_range_as_%_of_their_mean": 4.7}, "bonds_by_method_Å": {"mean from F#1 to Ga#2, Ga#3 and Ga#4": {"r²SCAN": 2.088, "HSE06": 2.102, "PBEsol": 2.091, "RPBE": 2.102}}, "host_crystal": {"primitive_cell_Å": ["3.1839 0.0000 0.0000", "-1.5920 2.7574 0.0000", "0.0000 0.0000 5.1846"], "supercell_matrices": {"72 sites": [[-2, 1, 1], [2, -1, 1], [3, 3, 1]]}}, "run_times": ["r²SCAN relaxation, force constants and local modes, in VASP, in the small cell (72 atoms): 1,845 s on 16 vCPUs (AMD EPYC).", "HSE06 relaxation and displacements, in VASP, in the small cell (72 atoms): 5,438 s on 32 vCPUs (AMD EPYC).", "PBEsol relaxation and displacements, in VASP, in the small cell (72 atoms): 773 s on 16 vCPUs (AMD EPYC).", "RPBE relaxation and displacements, in VASP, in the small cell (72 atoms): 661 s on 16 vCPUs (AMD EPYC).", "r²SCAN single point at another spin, in VASP, in the small cell, 2 runs (72 atoms): 213 to 263 s each on 16 vCPUs (AMD EPYC)."]}